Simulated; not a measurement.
{"formula": "Mn3B", "space_group": "I-4", "property": "plasma frequency and Fermi velocity", "method": {"name": "r²SCAN", "program": "The DFT code and BoltzTraP2 26.3.1", "known_error": "In our tests on 28 metals, its plasma frequencies missed the measured ones by 13% in the median and were mostly too high, most of all in the magnets Fe and FeSn, at 1.7 and 2.6 times the measured."}, "notes": ["BoltzTraP2 interpolated the bands from 1946 irreducible k-points. The sums over the Fermi surface are at 300 K, without spin–orbit coupling, averaged over magnetic domains. The plasma frequency is Drude's, unscreened. All electrons are taken to have one mean free path λ, which isn't calculated. Correlations that make electrons heavier are left out.", "These are the figures of the magnetic order that is given, and can change much with that order.", "The remaining notes are on the crystal's structure and ground state.", "A non-collinear magnetic order, of which none was calculated, may be lower.", "r²SCAN can give a metal moments that are too large, or that the real one lacks, and can choose the wrong order."], "caution": "The crystal's structure or ground state is in some doubt; see the notes after the results.", "values": {"plasma_frequency_eV": 1.05, "rms_fermi_velocity_1e5_m_per_s": 1.07, "resistivity_times_mean_free_path_1e-16_ohm_m2": 50.9}, "structure": {"cell": {"a": 8.713, "c": 4.301}, "sites": [["Mn", "8g", 0.0207, 0.1409, 0.2365], ["Mn", "8g", 0.0843, 0.6034, 1.0056], ["Mn", "8g", 0.1801, 0.7188, 0.5153], ["B", "8g", 0.0372, 0.2072, 0.7371]], "relaxed_in": "r²SCAN", "starting_structure": "a guess, made by putting other elements into another crystal's structure, and relaxing or resizing it with learned potentials"}, "ground_state": {"method": "r²SCAN", "program": "dft", "energy_above_hull_meV_per_atom": 88, "magnetic_order": "antiferromagnetic", "kind_of_order_is_decided_in_this_method": false}, "notes_on_the_results": {"notes": ["On their own k-mesh, these sums have 0.38 states per eV and atom at the Fermi level.", "The resistivity times λ is 51.5 × 10⁻¹⁶ Ω m² in the ab plane and 49.9 along c, with a harmonic mean of 50.9.", "The remaining notes are on the crystal's structure and ground state.", "Another structure of this formula, one built by analogy with a form of Tc₃B, in space group Cmcm, lies 70 meV per atom below the crystal.", "The magnetic order is undecided, since the lowest states are too close to rank with confidence.", "In its magnetic order, a distortion strains the crystal by up to 0.6% and shifts atoms by up to 0.05 Å, which is averaged out in the structure that is given."]}, "run_times": {"this_property": ["r²SCAN single point with band energies, 9 runs (16 atoms, 576 k-points, spin-polarised): from 1.9 min (bands at 304 k-points) to 2.8 min (bands at 487 k-points) on 16 vCPUs (AMD EPYC), summing to 21 min.", "BoltzTraP2, band interpolation and Boltzmann transport, 3 runs (16 atoms, 14 bands): from 7 s (271 irreducible k-points) to 19 s (1,946 irreducible k-points) on 4 vCPUs (Intel Xeon), summing to 35 s.", "Together these used 5.8 vCPU-hours."]}}